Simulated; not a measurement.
{"property": "how strain changes a point defect's energies", "host": "wurtzite GaN", "formula": "GaN", "defect": "F on a site of N paired with Fe on a site of Ga", "symbol": "F_N–Fe_Ga", "method": "Plane-wave PAW DFT, in a supercell of 300 sites with one k-point at Γ, Gaussian smearing of 0.01 eV and no symmetry, at 0 K and without vibrations, dispersion or spin–orbit coupling. Each charge starts from its own lowest site, structure and spin, which a search of many sites, rebonded shapes and random moves had found in r²SCAN and HSE06, without strain and with an older build. HSE06 relaxed the atoms to 0.005 eV/Å without strain, and to 0.01 at each strain of the series. DD-r²SCAN and r²SCAN each moved the atoms again, without strain. Each method has its own lattice and elastic constants, and its cutoff's middle is 510 eV in HSE06, 570 eV in DD-r²SCAN and 570 eV in r²SCAN. DD-r²SCAN is a dielectric-dependent global hybrid on r²SCAN, whose 18.4% of exact exchange is the inverse of r²SCAN's optical permittivity. G₀W₀ gives only the slope of the host's gap, on r²SCAN's orbitals and lattice and among 6×6×2 k-points, and warned that its gap or screening isn't converged. Each relaxed cell was searched for lower electronic states, with an open shell's net spin held. A strained one starts from the unstrained structure and magnetic order, so another form may come lower under strain. Dipoles come from the stress less the perfect supercell's, averaged over the defect's own symmetry. Charged formation energies have Kumagai and Oba's correction, with r²SCAN's static permittivity and its slope in the strain. Their dipoles take the band edge's own slope, in place of the program's estimated offset.", "known_error": "Against measurements, and as a share of their mean size, HSE06 missed the volumes of 12 dopants in Si, Ge, GaAs and diamond by 20% on average, the pressure shifts of 16 levels in Si, Ge, GaAs and InP by 19%, and the traceless dipoles of 6 defects in Si and diamond by 26%, with every clear sign right. Most of those levels' shifts are largely the band's own. No other host was checked, and so no oxide or nitride.", "definitions": "Strain and stress are positive in tension. The conventional cell's a lies along x and its b in the plane of x and y, and tensors are listed as xx, yy, zz, yz, xz and xy. The elastic dipole is minus the formation energy's slope in the strain, with the atoms' chemical potentials fixed. The relaxation volume is that energy's slope in the pressure, where 1 Å³ is 6.24 meV/GPa. It's the crystal's change of volume at a fixed number of sites. An atom's listed neighbours are only its nearest, and may leave out bonds that are over about a tenth longer. A charged defect's values depend on where its electrons go, and have the Fermi level tied to the valence band's top unless they name the conduction band. Where a strain splits either edge, dipoles and slopes take its mean, while the series takes the highest valence state and the lowest conduction one. Under biaxial strain the crystal is a film on the named plane with a free face, and under uniaxial stress a bar along the named direction with free sides, both by linear elasticity. Slopes are for the printed orientation under each equivalent plane or direction. The series takes at each sign the one that lowers the energy most, as if the defect could turn. Each charge is oriented and turned by itself, so the difference of two charges' printed slopes needn't be a level's. The values hold only for the printed form and its copies under the host's symmetry. Any form on an unlike site or along an unlike bond (basal instead of along c, or the reverse) wasn't strained, though it can lie close in energy and have slopes of the other sign.", "notes": [], "host_crystal": {"space_group": "P6_3mc", "a_b_c_Å": {"HSE06": [3.185, 3.185, 5.178], "DD-r²SCAN": [3.171, 3.171, 5.157], "r²SCAN": [3.184, 3.184, 5.184]}, "volume_per_atom_Å3": {"HSE06": 11.37, "DD-r²SCAN": 11.23, "r²SCAN": 11.38}, "bulk_modulus_GPa": {"HSE06": 199, "DD-r²SCAN": 209, "r²SCAN": 196}, "elastic_constants_in_HSE06_GPa": {"C11": 368, "C12": 134, "C13": 96, "C33": 402, "C44": 101, "C66": 117}, "band_gap_eV": {"HSE06": 3.22, "DD-r²SCAN": 3.81, "r²SCAN": 2.37}, "gap_under_pressure_meV_per_GPa": {"HSE06": 38.6, "DD-r²SCAN": 37.6, "r²SCAN": 35.7, "G₀W₀": 46.2}, "dipole_to_add_per_unit_charge_for_the_conduction_band_in_HSE06_eV": [5.9, 5.9, 11.2, 0.0, 0.0, 0.0]}, "states": [{"charge": 2, "net_spin_μB": 5, "structure_in_HSE06": {"point_group_within_0.04_Å": "m", "in_words": "One F has 1 Fe at 2.10 Å and 3 Ga at 2.21 to 2.32 Å, and lies on a site of N, which in the perfect crystal has 4 neighbours at a mean 1.95 Å. One Fe has 3 N at 1.91 to 1.92 Å and 1 F at 2.10 Å, and lies on a site of Ga, which in the perfect crystal has 4 neighbours at a mean 1.95 Å. The host's other largest moves are Ga by 0.35 Å. The largest moments, in μB, are 4.06 on Fe, 0.19 on N, 0.19 on N and 0.18 on N.", "nearest_atoms_Å": ["F -0.87 -0.50 -0.33", "Fe 0.86 0.50 0.33", "N 2.35 -0.50 -0.35", "N 0.75 2.28 -0.35", "N 0.75 0.43 2.24", "Ga -2.67 0.56 0.38", "Ga -0.85 -2.59 0.38", "Ga -0.85 -0.49 -2.65"]}, "Bader_charges_and_volumes_in_HSE06": "F -0.84 e and 12.6 Å³; Fe +1.63 e and 9.8 Å³; the perfect host's Ga +1.69 e and 9.1 Å³; the perfect host's N -1.69 e and 13.7 Å³", "elastic_dipole_eV": {"HSE06": [11.5, 11.3, 4.5, 0.1, 0.1, 0.2], "DD-r²SCAN": [11.7, 11.5, 4.3, 0.1, 0.2, 0.2], "r²SCAN": [11.6, 11.3, 4.2, 0.1, 0.2, 0.2]}, "relaxation_volume_Å3": {"HSE06": 7.3, "DD-r²SCAN": 7.0, "r²SCAN": 7.4}, "relaxation_volume_with_the_Fermi_level_at_the_conduction_band_Å3": {"HSE06": 19.7, "DD-r²SCAN": 19.1, "r²SCAN": 18.8}, "slopes_of_the_formation_energy": {"meV_per_%_of_biaxial_strain": {"(0 0 1)": {"HSE06": -206, "DD-r²SCAN": -211, "r²SCAN": -209}}, "meV_per_%_of_strain_under_uniaxial_stress": {"[1 0 0], [1 1 0]": {"HSE06": -71, "DD-r²SCAN": -73, "r²SCAN": -72}, "[0 1 0]": {"HSE06": -67, "DD-r²SCAN": -68, "r²SCAN": -68}}}}, {"charge": 1, "net_spin_μB": 4, "structure_in_HSE06": {"point_group_within_0.04_Å": "m", "in_words": "One Fe has 3 N at 1.94 to 1.95 Å, and lies 0.41 Å from a site of Ga, which in the perfect crystal has 4 neighbours at a mean 1.95 Å. One F has 3 Ga at 2.08 to 2.14 Å, and lies 0.33 Å from a site of N, which in the perfect crystal has 4 neighbours at a mean 1.95 Å. The largest moments, in μB, are 3.54 on Fe.", "nearest_atoms_Å": ["Fe -1.10 0.64 0.43", "F 1.10 -0.64 -0.43", "N -2.43 -0.53 -0.37", "N -0.75 2.37 -0.37", "N -0.77 0.44 2.35", "Ga 0.84 -2.54 0.37", "Ga 2.62 0.54 0.37", "Ga 0.83 -0.48 -2.55"]}, "Bader_charges_and_volumes_in_HSE06": "Fe +1.21 e and 11.9 Å³; F -0.84 e and 12.5 Å³", "elastic_dipole_eV": {"HSE06": [11.3, 10.8, 7.0, 0.3, -0.6, -0.4], "DD-r²SCAN": [11.5, 11.0, 7.0, 0.3, -0.6, -0.5], "r²SCAN": [11.0, 10.3, 6.6, 0.4, -0.7, -0.6]}, "relaxation_volume_Å3": {"HSE06": 7.8, "DD-r²SCAN": 7.5, "r²SCAN": 7.6}, "relaxation_volume_with_the_Fermi_level_at_the_conduction_band_Å3": {"HSE06": 14.0, "DD-r²SCAN": 13.6, "r²SCAN": 13.3}, "slopes_of_the_formation_energy": {"meV_per_%_of_biaxial_strain": {"(0 0 1)": {"HSE06": -187, "DD-r²SCAN": -191, "r²SCAN": -182}}, "meV_per_%_of_strain_under_uniaxial_stress": {"[1 0 0], [0 1 0]": {"HSE06": -67, "DD-r²SCAN": -68, "r²SCAN": -66}, "[1 1 0]": {"HSE06": -57, "DD-r²SCAN": -57, "r²SCAN": -53}}}}], "levels": [{"transition": "(+2/+1)", "above_the_valence_band_eV": {"HSE06": 1.06, "DD-r²SCAN": 1.36, "r²SCAN": 0.72}, "growth_of_its_distance_from_the_valence_band_meV_per_GPa": {"HSE06": 3, "DD-r²SCAN": 3, "r²SCAN": 1}, "growth_of_its_distance_from_the_conduction_band_meV_per_GPa": {"HSE06": 36, "DD-r²SCAN": 35, "r²SCAN": 34}}], "agreement_of_the_methods": "Each of the defect's volumes and slopes has 3 methods. Of the 11 that aren't close to zero, they agree on every sign, and their range is a median 3% of the largest size.", "series_in_HSE06": {"hydrostatic_pressure": {"volume_change_%": [-1.5, 0.0, 1.5], "pressure_GPa": [3.09, 0.0, -2.88], "band_gap_eV": [3.341, 3.225, 3.11], "charge_+2": {"change_in_formation_energy_meV": [136, 0, -136], "the_same_at_the_conduction_band_meV": [368, 0, -366], "mean_distance_from_F_to_its_1_nearest_Fe_Å": [2.095, 2.103, 2.107], "mean_distance_from_Fe_to_its_3_nearest_N_Å": [1.906, 1.914, 1.923]}, "charge_+1": {"change_in_formation_energy_meV": [145, 0, -145], "the_same_at_the_conduction_band_meV": [261, 0, -260], "mean_distance_from_Fe_to_its_3_nearest_N_Å": [1.935, 1.944, 1.953], "mean_distance_from_F_to_its_3_nearest_Ga_Å": [2.09, 2.104, 2.118]}, "(+2/+1)_above_the_valence_band_eV": [1.07, 1.061, 1.052]}, "biaxial_strain_on_(0 0 1)": {"strain_%": [-2.0, -1.0, 0.0, 1.0, 2.0], "stress_GPa": [-9.77, -4.71, 0.0, 4.37, 8.4], "volume_change_per_unit_strain": 1.52, "band_gap_eV": [3.321, 3.282, 3.225, 3.094, 2.944], "rise_of_the_valence_top_beyond_its_mean_slope_meV": [15, 4, 0, 62, 137], "charge_+2": {"change_in_formation_energy_meV": [410, 206, 0, -90, -169], "the_same_at_the_conduction_band_meV": [602, 320, 0, -352, -731], "mean_distance_from_F_to_its_1_nearest_Fe_Å": [2.08, 2.091, 2.103, 2.113, 2.122], "mean_distance_from_Fe_to_its_3_nearest_N_Å": [1.898, 1.906, 1.914, 1.923, 1.931]}, "charge_+1": {"change_in_formation_energy_meV": [354, 183, 0, -133, -268], "the_same_at_the_conduction_band_meV": [450, 240, 0, -264, -549], "mean_distance_from_Fe_to_its_3_nearest_N_Å": [1.927, 1.936, 1.944, 1.953, 1.962], "mean_distance_from_F_to_its_3_nearest_Ga_Å": [2.082, 2.093, 2.104, 2.114, 2.125]}, "(+2/+1)_above_the_valence_band_eV": [1.005, 1.038, 1.061, 1.018, 0.962]}, "uniaxial_stress_along_[1 0 0]_unless_another_is_named": {"strain_%": [-1.0, 0.0, 1.0], "stress_GPa": [-3.15, 0.0, 3.02], "volume_change_per_unit_strain": 0.52, "band_gap_eV": [3.206, 3.225, 3.166], "rise_of_the_valence_top_beyond_its_mean_slope_meV": [39, 0, 36], "charge_+2": {"direction": ["[0 1 0]", null, "[1 0 0]"], "change_in_formation_energy_meV": [140, 0, -4], "the_same_at_the_conduction_band_meV": [102, 0, -122], "mean_distance_from_F_to_its_1_nearest_Fe_Å": [2.106, 2.103, 2.11], "mean_distance_from_Fe_to_its_3_nearest_N_Å": [1.911, 1.914, 1.917]}, "charge_+1": {"direction": ["[1 1 0]", null, "[1 0 0]"], "change_in_formation_energy_meV": [92, 0, -35], "the_same_at_the_conduction_band_meV": [73, 0, -94], "mean_distance_from_Fe_to_its_3_nearest_N_Å": [1.939, 1.944, 1.946], "mean_distance_from_F_to_its_3_nearest_Ga_Å": [2.096, 2.104, 2.105]}, "(+2/+1)_above_the_valence_band_eV": [1.012, 1.061, 1.03]}}, "run_times": ["HSE06 relaxation and search for lower states of the perfect supercell, in the DFT code (300 atoms): 44 s on one H100.", "HSE06 relaxation and search for lower states, in the DFT code, 2 runs (300 atoms): 50 to 61 s each on one H100.", "HSE06 relaxations and searches for lower states under strain of the perfect supercell, in the DFT code, 5 runs (300 atoms): 83 to 145 s each on one H200.", "HSE06 relaxations and searches for lower states under strain, in the DFT code, 2 runs (300 atoms): 311 to 449 s each on one H100.", "DD-r²SCAN relaxation and search for lower states of the perfect supercell, in the DFT code (300 atoms): 58 s on one H200.", "DD-r²SCAN relaxation and search for lower states, in the DFT code, 2 runs (300 atoms): 65 to 78 s each on one H100.", "r²SCAN relaxation and search for lower states of the perfect supercell, in the DFT code (300 atoms): 103 s on 32 vCPUs (AMD EPYC).", "r²SCAN relaxation and search for lower states, in the DFT code, 2 runs (300 atoms): 228 to 298 s each on 32 vCPUs (AMD EPYC 9755)."]}